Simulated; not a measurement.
{"series": "Adsorption of ethyl compounds, EtX, on hydroxylated bixbyite Y₂O₃(111), with 3.1 bridging OH per nm²", "what_changes": "the head group X", "about": "These values are gathered from the members' own records, and the series may have further members that aren't given here. A pair of members is compared in the methods that have both. The methods disagree on it if two put it in opposite orders, each by more than any stated margin, and it's otherwise too close to tell if one is within that margin. Signs are counted likewise. A percentage is null where the mean size is within the margin. Agreement between methods doesn't show that they're right.", "quantities": [{"quantity": "adsorption energy, in eV", "methods_and_checks": ["Plane-wave PAW DFT, with one adsorbate in a periodic slab's cell. A learned potential proposed the poses, r²SCAN+rVV10 relaxed the best, and the other functionals took its lowest structure, which they relaxed again on metals and left as it was elsewhere, so another form may be lower in them. Each value is for the lowest structure found in which the adsorbate stays whole, counted from the clean slab and the free adsorbate, and is negative for binding. A member that reacted in every start, or in effect in its lowest structure, is missing. Reactions weren't searched for and no barrier was calculated, so a member with no remark on a lower product may be only metastable too. Members can also differ in their cell, as each one's coverage shows, and unlike surfaces in their slab's thickness and in how fully they're ended."], "members": [{"member": "C2H6", "note": "0.5 per nm²; H partly bonded to the surface's Y at 2.72 Å; its class is unchecked against measurements", "r²SCAN+rVV10": -0.41, "rev-vdW-DF2": -0.32, "RPBE-D3": -0.39, "HSE06-D3": -0.47, "ωB97M-V": -0.42}, {"member": "EtOH", "note": "0.5 per nm²; O bonded to the surface's Y at 2.40 Å, hydrogen-bonded, with 1 Y–O bond of the slab opened; the search also met a lower product of a reaction, at -1.51 eV in r²SCAN+rVV10; its class is unchecked against measurements", "r²SCAN+rVV10": -1.21, "rev-vdW-DF2": -1.11, "RPBE-D3": -1.07, "HSE06-D3": -1.28, "ωB97M-V": -1.17}, {"member": "EtSH", "note": "0.5 per nm²; S bonded to the surface's Y at 2.95 Å, hydrogen-bonded; the search also met a lower product of a reaction, at -2.01 eV in r²SCAN+rVV10; its class is unchecked against measurements", "r²SCAN+rVV10": -0.84, "rev-vdW-DF2": -0.74, "RPBE-D3": -0.74, "HSE06-D3": -0.99, "ωB97M-V": -0.75}], "agreement": {"margin": 0.05, "all methods": {"on_each_member's_sign": {"agree": 3, "disagree": 0}, "on_each_pair's_order": {"agree": 3, "disagree": 0}}, "rev-vdW-DF2 against r²SCAN+rVV10": {"on_each_member's_sign": {"agree": 3, "disagree": 0}, "on_each_pair's_order": {"agree": 3, "disagree": 0}, "mean_difference": 0.0967, "mean_absolute_difference_as_percent_of_the_mean_size": 11.8, "mean_absolute_difference_in_changes_between_members_as_percent_of_their_mean_size": 1.3}, "RPBE-D3 against r²SCAN+rVV10": {"on_each_member's_sign": {"agree": 3, "disagree": 0}, "on_each_pair's_order": {"agree": 3, "disagree": 0}, "mean_difference": 0.0867, "mean_absolute_difference_as_percent_of_the_mean_size": 10.6, "mean_absolute_difference_in_changes_between_members_as_percent_of_their_mean_size": 15.0}, "HSE06-D3 against r²SCAN+rVV10": {"on_each_member's_sign": {"agree": 3, "disagree": 0}, "on_each_pair's_order": {"agree": 3, "disagree": 0}, "mean_difference": -0.0933, "mean_absolute_difference_as_percent_of_the_mean_size": 11.4, "mean_absolute_difference_in_changes_between_members_as_percent_of_their_mean_size": 11.3}, "ωB97M-V against r²SCAN+rVV10": {"on_each_member's_sign": {"agree": 3, "disagree": 0}, "on_each_pair's_order": {"agree": 3, "disagree": 0}, "mean_difference": 0.04, "mean_absolute_difference_as_percent_of_the_mean_size": 5.7, "mean_absolute_difference_in_changes_between_members_as_percent_of_their_mean_size": 12.5}}}]}